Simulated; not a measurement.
{"material": "P6₃/mmc MoTe₂(0001) on P-3m1 GeSb₄Te₇(0001)", "family": "junctions of semiconductors and insulators", "design": {"substrate": "GeSb4Te7", "film": "MoTe2", "fit": 1}, "method": "Our DFT code. r²SCAN+rVV10 with PAW at 480 eV and a dipole correction, on two stoichiometric slabs that meet at one interface, in vacuum. A metal's slab is about 12 Å thick, and another's about 18 to 22 Å, or less in the densest crystals. The learned potential PET-MAD, with D3, thins the strained film, relaxes each slab's far face, and searches the placings of a few stored endings. It moves a magnetic metal, and some other magnets, only as a whole, and those thin as a usual metal does. For up to three pairs of endings, DFT then relaxes up to 6 Å on each side of the interface, with the rest of the film rigid, and the same atoms of each slab alone. The values are those of the pair with the highest work of separation less the cost of its two cuts, which is the potential's less what the bare slabs gain in DFT. Band edges are the unstrained bulk crystals' in HSE06, plus spin–orbit shifts from r²SCAN in VASP where an element is as heavy as Cu (in a magnet, only with Se, Br, Te or I). They are lined up by the atoms' potentials in each slab's middle, and followed to the interface along any field there. Where a metal's carriers enter r²SCAN's own bands, they are read just behind the relaxed atoms. The crystals were relaxed once beforehand in VASP's r²SCAN+rVV10, and PET-MAD ranked their faces.", "check_against_measurements": {"summary": "The valence offsets were compared with published measurements on 103 pairs, whatever face was measured, and the conduction offsets on 40, many of them derived from measured gaps. They were 0.91 and 0.93 eV off (root mean square). Half of the valence offsets were within 0.38 eV, but 19 missed by over 1 eV, and the worst by 3.9 eV. Sorted afterwards, those with a face that is said to be made neutral by a partly filled plane, or with a warning of a field, did no better than predicting no change, and those with a gap of over 6 eV were about 1.2 eV off. The work and the dipole are unchecked. About a fifth of the library was added after this comparison: most of its magnets, ordered alloys and semimetals, every crystal of over 24 atoms, and those with Pr, Nd or a noble gas.", "properties": {"valence offset": {"bar": "missed, with a mean error in a change of 0.92 eV, against a bar of 0.35 and 1.76 for predicting no change", "least_change_taken_as_resolved": "0.95 eV"}, "conduction offset": {"bar": "missed, with a mean error in a change of 0.70 eV, against a bar of 0.35 and 1.42 for predicting no change", "least_change_taken_as_resolved": "0.95 eV"}}}, "no_result": "The band edges of bulk GeSb₄Te₇ couldn't be calculated, so no DFT was run on the interface. The electrons did not reach self-consistency.", "run_times": ["structure search with the learned potential PET-MAD and D3 (84 atoms): 101 s on 16 vCPUs (AMD EPYC).", "r²SCAN+rVV10 potentials and edges of a bulk crystal in our DFT code, 2 runs (6 to 12 atoms): 4 to 17 s each on 16 vCPUs (AMD EPYC).", "HSE06 band edges of a bulk crystal in our DFT code, 2 runs (6 to 12 atoms): 31 to 36 s each on 16 vCPUs (AMD EPYC, Intel Xeon)."]}